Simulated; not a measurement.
{"material": "I4₁/a SrMoO₄(001) on P4₂/nmc ZrO₂(100)", "family": "junctions of semiconductors and insulators", "design": {"substrate": "ZrO2 P4_2/nmc", "film": "SrMoO4", "fit": 1}, "method": "One abrupt interface between two stoichiometric slabs in vacuum, at 0 K, with the film strained to the substrate. Indices are on the axes of each space group's standard setting. Each crystal was relaxed beforehand in r²SCAN+rVV10 in VASP. The learned potential PET-MAD ranked its faces and endings, and with D3 chose the arrangement, and but for magnetic metals and some other magnets set the film's thinning and inner displacements and each slab's far face, which DFT holds as they are. r²SCAN+rVV10 in our DFT code (PAW, 480 eV, dipole correction) relaxed up to 6 Å on each side of the interface, and the same atoms of each slab alone, for up to three pairs of endings. The values are those of the pair with the highest work of separation less the cost of its two cuts, which is the potential's less what the bare slabs gain in DFT. Band edges are those of the unstrained bulk crystals in HSE06, plus any spin–orbit shift from r²SCAN in VASP, lined up by the atoms' potentials in each slab's middle, and followed to the interface along any field there.", "check_against_measurements": {"summary": "The valence offsets were compared with published measurements on 103 pairs, whatever face was measured, and the conduction offsets on 40, many of them derived from measured gaps. They were 0.91 and 0.93 eV off (root mean square). Half of the valence offsets were within 0.38 eV, but 19 missed by over 1 eV, and the worst by 3.9 eV. Sorted afterwards, those with a face that is said to be made neutral by a partly filled plane, or with a warning of a field, did no better than predicting no change, and those with a gap of over 6 eV were about 1.2 eV off. The work and the dipole are unchecked. About a fifth of the library was added after this comparison: most of its magnets, ordered alloys and semimetals, every crystal of over 24 atoms, and those with Pr, Nd or a noble gas.", "properties": {"valence offset": {"bar": "missed, with a mean error in a change of 0.92 eV, against a bar of 0.35 and 1.76 for predicting no change", "least_change_taken_as_resolved": "0.95 eV"}, "conduction offset": {"bar": "missed, with a mean error in a change of 0.70 eV, against a bar of 0.35 and 1.42 for predicting no change", "least_change_taken_as_resolved": "0.95 eV"}}}, "known_limit": "Our DFT code often warns that a k-mesh, which is shifted off Γ, lacks the crystal's symmetry. For 107 bulk crystals with that warning, the HSE06 gaps were within 0.1 eV of VASP's. Its effect on the slabs is untested.", "warnings": ["Nothing tests how far the two crystals would react in time, or whether this interface could be grown. Other faces, endings or oxygen contents can give very different values."], "substrate": {"formula": "ZrO2", "space_group": "P4_2/nmc", "lattice_lengths_A": [3.596, 3.596, 5.201], "face": "(100)", "cells_in_the_ending": 1, "outer_planes_before_relaxing": "ZrO₂, ZrO₂ at 1.8 Å", "on_the_relaxed_bare_face": "each element's outermost atom lies at a depth of 0.0 Å for O and 0.3 Å for Zr", "hse06_gap_eV": 5.69, "r2scan_rvv10_gap_without_spin_orbit_coupling_eV": 4.58, "spin_orbit_coupling_included": true, "bare_ionisation_energy_eV": 7.11, "bare_electron_affinity_eV": 1.42}, "film": {"formula": "SrMoO4", "space_group": "I4_1/a", "lattice_lengths_A": [5.392, 5.392, 11.893], "face": "(001)", "cells_in_the_ending": 1, "outer_planes_before_relaxing": "O₂, SrMo at 1.0 Å, O₂ at 2.0 Å, O₂ at 3.0 Å", "on_the_relaxed_bare_face": "each element's outermost atom lies at a depth of 0.0 Å for O, 1.0 Å for Sr and 1.0 Å for Mo", "note": "The lattice lengths are the unstrained crystal's, and the bare levels the strained film's.", "hse06_gap_eV": 5.18, "r2scan_rvv10_gap_without_spin_orbit_coupling_eV": 4.1, "spin_orbit_coupling_included": true, "bare_ionisation_energy_eV": 8.2, "bare_electron_affinity_eV": 3.02}, "fit": "2 cells of SrMoO₄(001) on 3 of ZrO₂(100), with [100] along [001], in 56.1 Å² and 183 atoms; the film is strained by +0.0% and −3.5% in the plane and +1.9% along its normal", "values": {"valence_offset_eV": -1.14, "conduction_offset_eV": -1.65, "work_of_separation_J_per_m2": 0.94, "shortest_distance_across_A": 2.34, "interface_dipole_eV": -0.05, "alignment": "staggered (type II), with the lower conduction edge in SrMoO₄ and the higher valence edge in ZrO₂"}, "standard_errors": {}, "definitions": {"valence_offset_eV": "The film's valence edge less the substrate's.", "conduction_offset_eV": "The film's conduction edge less the substrate's.", "work_of_separation_J_per_m2": "The energy to part the interface into two relaxed slabs, with the film still strained.", "shortest_distance_across_A": "The shortest distance between an atom of the substrate and one of the film.", "interface_dipole_eV": "How far joining raises the film's levels against the substrate's, from where a common vacuum level puts them."}, "search": ["the learned potential PET-MAD, with D3's dispersion, relaxed 32 placings, and has a work of separation of 0.98 J/m² for this one", "ZrO₂ ends, before relaxing and in one cell of its face, in ZrO₂, ZrO₂ at 1.8 Å", "SrMoO₄ ends, before relaxing and in one cell of its face, in O₂, SrMo at 1.0 Å, O₂ at 2.0 Å, O₂ at 3.0 Å"], "other_endings": [], "bonding": "shortest distance across 2.34 Å (O–Zr, the film's atom first); contacts within 1.17 times their covalent radii and 0.7 Å of both atoms' shortest: O–Zr 7.1 per nm² at 2.34–2.38 Å, Sr–O 7.1 per nm² at 2.40–2.80 Å", "structure": {"cell_A": [[0.0, 5.201, 0.0], [-10.788, 0.0, 0.0], [0.0, 0.0, 53.76]], "symbols": "Zr O O Zr O O Zr O O Zr O O Zr O O Zr O O Zr O O Zr O O Zr O O Zr O O Zr O O Zr O O Zr O O Zr O O Zr O O Zr O O Zr O O Zr O O Zr O O Zr O O Zr O O Zr O O Zr O O Zr O O Zr O O Zr O O Zr O O Zr O O Zr O O Zr O O Zr O O Zr O O Zr O O O O Sr Mo O O O O Sr Mo O O O O Sr Mo O O O O Sr Mo O O O O Sr Mo O O O O Sr Mo O O O O Sr Mo O O O O Sr Mo O O O O Sr Mo O O O O Sr Mo O O O O Sr Mo O O O O Sr Mo O O O O Sr Mo O O O O Sr Mo O O", "substrate_atoms": 99, "positions_from_the_learned_potential_A": [[-7.19, 2.11, 7.25], [-5.39, 0.98, 6.91], [-5.39, 3.43, 6.97], [-5.39, 4.76, 8.52], [-7.19, 0.75, 8.77], [-7.19, 3.39, 8.8], [-7.19, 2.55, 10.74], [-5.39, 1.6, 10.74], [-5.4, 4.19, 10.58], [-5.39, 0.0, 12.42], [-7.19, 1.04, 12.42], [-7.19, 3.64, 12.42], [-7.19, 2.6, 14.22], [-5.39, 1.56, 14.22], [-5.39, 4.16, 14.22], [-5.39, 0.0, 16.02], [-7.19, 1.04, 16.02], [-7.19, 3.64, 16.02], [-7.19, 2.6, 17.82], [-5.39, 1.56, 17.82], [-5.39, 4.16, 17.82], [-5.39, 0.0, 19.61], [-7.19, 1.04, 19.61], [-7.19, 3.64, 19.61], [-7.18, 2.65, 21.39], [-5.42, 1.62, 21.36], [-5.51, 4.25, 21.45], [-5.35, 5.01, 23.5], [-7.28, 0.85, 23.4], [-7.1, 3.48, 23.43], [-7.43, 2.19, 24.98], [-5.44, 1.45, 25.08], [-4.7, 4.1, 25.2], [-3.6, 2.11, 7.25], [-1.8, 0.98, 6.91], [-1.8, 3.43, 6.97], [-1.8, 4.76, 8.52], [-3.59, 0.75, 8.77], [-3.6, 3.39, 8.8], [-3.59, 2.55, 10.74], [-1.8, 1.6, 10.74], [-1.8, 4.19, 10.58], [-1.8, 0.0, 12.42], [-3.6, 1.04, 12.42], [-3.6, 3.64, 12.42], [-3.6, 2.6, 14.22], [-1.8, 1.56, 14.22], [-1.8, 4.16, 14.22], [-1.8, 0.0, 16.02], [-3.6, 1.04, 16.02], [-3.6, 3.64, 16.02], [-3.6, 2.6, 17.82], [-1.8, 1.56, 17.82], [-1.8, 4.16, 17.82], [-1.8, 0.0, 19.61], [-3.6, 1.04, 19.61], [-3.6, 3.64, 19.61], [-3.62, 2.54, 21.32], [-1.82, 1.53, 21.37], [-1.76, 4.13, 21.37], [-1.82, 5.03, 23.27], [-3.63, 0.97, 23.2], [-3.65, 3.58, 23.06], [-3.54, 2.42, 24.77], [-1.76, 1.2, 24.91], [-1.83, 3.73, 24.81], [-0.0, 2.11, 7.25], [-8.99, 0.98, 6.91], [-8.99, 3.43, 6.97], [-8.99, 4.76, 8.52], [-10.79, 0.75, 8.77], [-0.0, 3.39, 8.8], [-10.78, 2.55, 10.74], [-8.99, 1.6, 10.74], [-8.99, 4.19, 10.58], [-8.99, 0.0, 12.42], [0.0, 1.04, 12.42], [0.0, 3.64, 12.42], [0.0, 2.6, 14.22], [-8.99, 1.56, 14.22], [-8.99, 4.16, 14.22], [-8.99, 0.0, 16.02], [0.0, 1.04, 16.02], [0.0, 3.64, 16.02], [0.0, 2.6, 17.82], [-8.99, 1.56, 17.82], [-8.99, 4.16, 17.82], [-8.99, 0.0, 19.61], [0.0, 1.04, 19.61], [0.0, 3.64, 19.61], [-0.01, 2.52, 21.33], [-8.96, 1.67, 21.28], [-8.87, 4.26, 21.48], [-9.04, 4.91, 23.47], [-10.76, 0.92, 23.11], [-10.73, 3.55, 23.14], [-0.13, 2.38, 24.76], [-9.25, 1.12, 25.13], [-9.1, 3.66, 25.16], [-0.15, 0.75, 46.85], [-3.14, 4.35, 46.85], [-1.64, 2.56, 45.87], [-9.73, 5.15, 45.86], [-10.55, 3.88, 44.91], [-3.51, 1.23, 44.92], [-0.86, 1.22, 43.85], [-2.41, 3.89, 43.85], [-9.72, 2.55, 42.88], [-1.63, 5.15, 42.87], [-0.36, 4.42, 41.89], [-2.91, 0.68, 41.89], [-2.91, 3.27, 40.83], [-0.36, 1.83, 40.83], [-9.72, 5.15, 39.85], [-1.63, 2.55, 39.83], [-2.39, 1.29, 38.84], [-0.87, 3.81, 38.85], [-3.57, 3.81, 37.81], [-10.48, 1.29, 37.81], [-1.63, 5.15, 36.81], [-9.72, 2.55, 36.82], [-3.06, 1.83, 35.82], [-0.21, 3.27, 35.82], [-0.21, 0.67, 34.77], [-3.06, 4.43, 34.77], [-1.63, 2.55, 33.79], [-9.72, 5.15, 33.77], [-10.48, 3.89, 32.78], [-3.57, 1.21, 32.78], [-0.91, 1.14, 31.62], [-2.41, 4.07, 31.56], [-9.77, 2.47, 30.8], [-1.59, 5.19, 30.47], [-0.27, 4.23, 29.76], [-2.86, 1.02, 29.55], [-2.69, 3.72, 28.85], [-0.53, 1.33, 28.84], [-4.68, 5.09, 27.41], [-1.83, 2.38, 28.07], [-3.12, 1.81, 26.97], [-0.6, 3.03, 26.94], [-5.54, 0.75, 46.85], [-8.53, 4.35, 46.85], [-7.03, 2.56, 45.87], [-4.33, 5.15, 45.86], [-5.16, 3.88, 44.91], [-8.9, 1.23, 44.92], [-6.26, 1.22, 43.85], [-7.8, 3.89, 43.85], [-4.33, 2.55, 42.88], [-7.03, 5.15, 42.87], [-5.75, 4.42, 41.89], [-8.3, 0.68, 41.89], [-8.3, 3.27, 40.83], [-5.76, 1.83, 40.83], [-4.33, 5.15, 39.85], [-7.03, 2.55, 39.83], [-7.79, 1.29, 38.84], [-6.27, 3.81, 38.85], [-8.96, 3.81, 37.81], [-5.09, 1.29, 37.81], [-7.03, 5.15, 36.81], [-4.33, 2.55, 36.82], [-8.45, 1.83, 35.82], [-5.6, 3.27, 35.82], [-5.6, 0.67, 34.77], [-8.45, 4.43, 34.77], [-7.03, 2.55, 33.79], [-4.33, 5.15, 33.77], [-5.09, 3.89, 32.78], [-8.96, 1.21, 32.78], [-6.22, 1.15, 31.74], [-7.8, 3.92, 31.71], [-4.28, 2.6, 30.81], [-7.01, 5.15, 30.73], [-5.82, 4.34, 29.69], [-8.18, 0.82, 29.7], [-8.45, 3.31, 28.89], [-5.63, 1.81, 28.9], [-9.71, 4.93, 27.45], [-7.12, 2.38, 28.14], [-7.59, 1.05, 27.06], [-6.69, 3.47, 26.81]], "relaxed_positions_A": [[-7.19, 2.11, 7.25], [-5.39, 0.98, 6.91], [-5.39, 3.43, 6.97], [-5.39, 4.76, 8.52], [-7.19, 0.75, 8.77], [-7.19, 3.39, 8.8], [-7.19, 2.55, 10.74], [-5.39, 1.6, 10.74], [-5.4, 4.19, 10.58], [-5.39, 0.0, 12.42], [-7.19, 1.04, 12.42], [-7.19, 3.64, 12.42], [-7.19, 2.6, 14.22], [-5.39, 1.56, 14.22], [-5.39, 4.16, 14.22], [-5.39, 0.0, 16.02], [-7.19, 1.04, 16.02], [-7.19, 3.64, 16.02], [-7.19, 2.6, 17.82], [-5.39, 1.56, 17.82], [-5.39, 4.16, 17.82], [-5.39, 0.0, 19.61], [-7.19, 1.04, 19.61], [-7.19, 3.64, 19.61], [-7.18, 2.64, 21.38], [-5.42, 1.61, 21.38], [-5.5, 4.23, 21.47], [-5.35, 5.0, 23.49], [-7.28, 0.85, 23.41], [-7.11, 3.48, 23.44], [-7.42, 2.18, 24.98], [-5.44, 1.43, 25.12], [-4.73, 4.07, 25.2], [-3.6, 2.11, 7.25], [-1.8, 0.98, 6.91], [-1.8, 3.43, 6.97], [-1.8, 4.76, 8.52], [-3.59, 0.75, 8.77], [-3.6, 3.39, 8.8], [-3.59, 2.55, 10.74], [-1.8, 1.6, 10.74], [-1.8, 4.19, 10.58], [-1.8, 0.0, 12.42], [-3.6, 1.04, 12.42], [-3.6, 3.64, 12.42], [-3.6, 2.6, 14.22], [-1.8, 1.56, 14.22], [-1.8, 4.16, 14.22], [-1.8, 0.0, 16.02], [-3.6, 1.04, 16.02], [-3.6, 3.64, 16.02], [-3.6, 2.6, 17.82], [-1.8, 1.56, 17.82], [-1.8, 4.16, 17.82], [-1.8, 0.0, 19.61], [-3.6, 1.04, 19.61], [-3.6, 3.64, 19.61], [-3.62, 2.54, 21.32], [-1.82, 1.52, 21.38], [-1.77, 4.12, 21.38], [-1.82, 5.02, 23.27], [-3.63, 0.96, 23.21], [-3.65, 3.57, 23.07], [-3.54, 2.41, 24.77], [-1.75, 1.18, 24.92], [-1.83, 3.71, 24.82], [-0.0, 2.11, 7.25], [-8.99, 0.98, 6.91], [-8.99, 3.43, 6.97], [-8.99, 4.76, 8.52], [-10.79, 0.75, 8.77], [-0.0, 3.39, 8.8], [-10.78, 2.55, 10.74], [-8.99, 1.6, 10.74], [-8.99, 4.19, 10.58], [-8.99, 0.0, 12.42], [0.0, 1.04, 12.42], [0.0, 3.64, 12.42], [0.0, 2.6, 14.22], [-8.99, 1.56, 14.22], [-8.99, 4.16, 14.22], [-8.99, 0.0, 16.02], [0.0, 1.04, 16.02], [0.0, 3.64, 16.02], [0.0, 2.6, 17.82], [-8.99, 1.56, 17.82], [-8.99, 4.16, 17.82], [-8.99, 0.0, 19.61], [0.0, 1.04, 19.61], [0.0, 3.64, 19.61], [-0.01, 2.52, 21.32], [-8.96, 1.66, 21.3], [-8.87, 4.24, 21.48], [-9.04, 4.91, 23.46], [-10.76, 0.93, 23.11], [-10.74, 3.56, 23.14], [-0.12, 2.37, 24.75], [-9.24, 1.11, 25.15], [-9.11, 3.65, 25.16], [-0.15, 0.76, 46.83], [-3.14, 4.35, 46.83], [-1.64, 2.56, 45.85], [-9.73, 5.16, 45.84], [-10.55, 3.89, 44.89], [-3.51, 1.23, 44.9], [-0.86, 1.22, 43.83], [-2.41, 3.9, 43.83], [-9.72, 2.56, 42.86], [-1.63, 5.16, 42.85], [-0.36, 4.43, 41.87], [-2.91, 0.69, 41.87], [-2.91, 3.28, 40.81], [-0.36, 1.84, 40.81], [-9.72, 5.16, 39.83], [-1.63, 2.56, 39.81], [-2.39, 1.3, 38.82], [-0.87, 3.82, 38.83], [-3.57, 3.82, 37.79], [-10.48, 1.3, 37.79], [-1.63, 5.16, 36.79], [-9.72, 2.56, 36.8], [-3.06, 1.84, 35.8], [-0.21, 3.28, 35.8], [-0.21, 0.68, 34.75], [-3.06, 4.44, 34.75], [-1.63, 2.56, 33.77], [-9.73, 5.16, 33.75], [-10.49, 3.9, 32.76], [-3.57, 1.22, 32.77], [-0.91, 1.14, 31.64], [-2.4, 4.05, 31.59], [-9.78, 2.47, 30.78], [-1.6, 5.19, 30.49], [-0.28, 4.24, 29.76], [-2.87, 1.0, 29.58], [-2.7, 3.7, 28.87], [-0.53, 1.35, 28.87], [-4.73, 5.11, 27.36], [-1.82, 2.37, 28.08], [-3.1, 1.78, 26.98], [-0.6, 3.04, 26.95], [-5.54, 0.76, 46.83], [-8.53, 4.35, 46.83], [-7.03, 2.56, 45.85], [-4.34, 5.16, 45.84], [-5.16, 3.89, 44.89], [-8.9, 1.23, 44.9], [-6.26, 1.22, 43.83], [-7.8, 3.9, 43.83], [-4.33, 2.56, 42.86], [-7.03, 5.16, 42.85], [-5.75, 4.43, 41.87], [-8.31, 0.69, 41.87], [-8.3, 3.28, 40.81], [-5.76, 1.84, 40.81], [-4.33, 5.16, 39.83], [-7.03, 2.56, 39.81], [-7.79, 1.3, 38.82], [-6.27, 3.82, 38.83], [-8.96, 3.82, 37.79], [-5.09, 1.3, 37.79], [-7.03, 5.16, 36.79], [-4.33, 2.56, 36.8], [-8.45, 1.84, 35.8], [-5.6, 3.28, 35.8], [-5.61, 0.68, 34.75], [-8.45, 4.44, 34.75], [-7.03, 2.56, 33.77], [-4.33, 5.16, 33.75], [-5.09, 3.9, 32.76], [-8.96, 1.22, 32.77], [-6.22, 1.16, 31.75], [-7.81, 3.93, 31.72], [-4.28, 2.61, 30.78], [-7.01, 5.15, 30.73], [-5.82, 4.35, 29.68], [-8.18, 0.82, 29.71], [-8.46, 3.31, 28.89], [-5.64, 1.82, 28.9], [-9.7, 4.93, 27.4], [-7.13, 2.4, 28.14], [-7.59, 1.06, 27.08], [-6.72, 3.49, 26.82]], "largest_force_eV_per_A": 0.045}, "run_times": ["structure search with the learned potential PET-MAD and D3 (183 atoms): 606 s on 16 vCPUs (AMD EPYC).", "r²SCAN+rVV10 potentials and edges of a bulk crystal in our DFT code, 2 runs (6 to 12 atoms): 4 to 10 s each on 16 vCPUs (AMD EPYC, Intel Xeon).", "HSE06 band edges of a bulk crystal in our DFT code, 2 runs (6 to 12 atoms): 6 to 11 s each on 16 vCPUs (AMD EPYC).", "r²SCAN+rVV10 relaxation of a slab in our DFT code, 3 runs (84 to 183 atoms): 69 to 909 s each on 16 vCPUs (AMD EPYC, Intel Xeon).", "r²SCAN+rVV10 single point of a slab in our DFT code, 3 runs (84 to 183 atoms): 32 to 178 s each on 16 vCPUs (AMD EPYC, Intel Xeon)."]}